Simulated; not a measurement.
{"formula": "BaRhPtSn2", "space_group": "P4/nmm", "property": "plasma frequency and Fermi velocity", "method": {"name": "r²SCAN", "program": "The DFT code and BoltzTraP2 26.3.1", "known_error": "In our tests on 28 metals, its plasma frequencies missed the measured ones by 13% in the median and were mostly too high, most of all in the magnets Fe and FeSn, at 1.7 and 2.6 times the measured."}, "notes": ["BoltzTraP2 interpolated the bands from 228 irreducible k-points. The sums over the Fermi surface are at 300 K, without spin–orbit coupling. The plasma frequency is Drude's, unscreened. All electrons are taken to have one mean free path λ, which isn't calculated. Correlations that make electrons heavier are left out.", "These are the figures of the magnetic order that is given, and can change much with that order."], "caution": "The crystal's structure or ground state is in some doubt; see the notes after the results.", "values": {"plasma_frequency_eV": 3.61, "rms_fermi_velocity_1e5_m_per_s": 4.36, "resistivity_times_mean_free_path_1e-16_ohm_m2": 18.2, "lowest_plasma_frequency_eV": 2.38, "highest_plasma_frequency_eV": 4.09, "resistivity_times_mean_free_path_along_best_axis_1e-16_ohm_m2": 14.1, "resistivity_times_mean_free_path_along_worst_axis_1e-16_ohm_m2": 45.1, "spin_polarisation_of_current_percent": 7}, "structure": {"origin_choice": 2, "cell": {"a": 4.674, "c": 10.864}, "sites": [["Ba", "2c", 0.25, 0.25, 0.2457], ["Rh", "2a", 0.75, 0.25, 0], ["Pt", "2c", 0.25, 0.25, 0.629], ["Sn", "2b", 0.75, 0.25, 0.5], ["Sn", "2c", 0.25, 0.25, 0.8825]], "relaxed_in": "r²SCAN", "starting_structure": "a guess, made by putting other elements into another crystal's structure, and relaxing or resizing it with learned potentials"}, "ground_state": {"method": "r²SCAN", "program": "dft", "energy_above_hull_meV_per_atom": 0, "magnetic_order": "ferromagnetic", "kind_of_order_is_decided_in_this_method": false}, "notes_on_the_results": {"notes": ["The plasma frequency is 4.09 eV in the ab plane and 2.38 along c, with a root mean square of 3.61.", "The resistivity times λ is 14.1 × 10⁻¹⁶ Ω m² in the ab plane and 45.1 along c, with a harmonic mean of 18.2.", "The mean plasma frequency is 2.65 eV for the majority spin and 2.46 eV for the minority spin, which add in squares. In these sums the two spins have 0.37 and 0.26 states per eV and atom, with root-mean-square velocities of 4.17 and 4.62 × 10⁵ m/s. With one relaxation time, the current's spin polarisation is 7%, in favour of the majority spin.", "The remaining notes are on the crystal's structure and ground state.", "The magnetic order is undecided, since the lowest states are too close to rank with confidence. DFT often gives a metal weak moments that the real one lacks, so this one's may not be real."]}, "run_times": {"this_property": ["r²SCAN single point with band energies, 5 runs (10 atoms, 384 k-points, spin-polarised): from 21 s (bands at 40 k-points) to 41 s (bands at 320 k-points) on 16 vCPUs (AMD EPYC), summing to 2.8 min.", "BoltzTraP2, band interpolation and Boltzmann transport, 3 runs (10 atoms, 17 bands): from 6 s (40 irreducible k-points) to 8 s (228 irreducible k-points) on 4 vCPUs (Intel Xeon), summing to 20 s.", "Together these used 45 vCPU-minutes."]}}